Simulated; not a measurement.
{"series": "Pairs of Sb on a site of Si with a defect between the sites in silicon, at the charge +1", "what_changes": "the partner", "about": "These values are gathered from the members' own records, and the series may have further members that aren't given here. A pair of members is compared in the methods that have both. The methods disagree on it if two put it in opposite orders, each by more than any stated margin, and it's otherwise too close to tell if one is within that margin. Signs are counted likewise. A percentage is null where the mean size is within the margin. Agreement between methods doesn't show that they're right.", "quantities": [{"quantity": "the relaxation volume with the Fermi level tied to the conduction band's edge, in Å³", "methods_and_checks": ["Plane-wave PAW DFT, from supercells' stresses, with each method on its own lattice. Against measurements, and as a share of their mean size, HSE06 missed the volumes of 12 dopants in Si, Ge, GaAs and diamond by 20% on average, the pressure shifts of 16 levels in Si, Ge, GaAs and InP by 19%, and the traceless dipoles of 6 defects in Si and diamond by 26%, with every clear sign right. Most of those levels' shifts are largely the band's own. No other host was checked, and so no oxide or nitride."], "members": [{"member": "an interstitial C", "HSE06": 17.6, "DD-r²SCAN": 17.9, "r²SCAN": 18.0}, {"member": "an interstitial N", "HSE06": 14.2, "DD-r²SCAN": 14.6, "r²SCAN": 14.7}], "agreement": {"margin": 0.7, "all methods": {"on_each_member's_sign": {"agree": 2, "disagree": 0}, "on_each_pair's_order": {"agree": 1, "disagree": 0}}, "DD-r²SCAN against HSE06": {"on_each_member's_sign": {"agree": 2, "disagree": 0}, "on_each_pair's_order": {"agree": 1, "disagree": 0}, "mean_difference": 0.35, "mean_absolute_difference_as_percent_of_the_mean_size": 2.2, "mean_absolute_difference_in_changes_between_members_as_percent_of_their_mean_size": 2.9}, "r²SCAN against HSE06": {"on_each_member's_sign": {"agree": 2, "disagree": 0}, "on_each_pair's_order": {"agree": 1, "disagree": 0}, "mean_difference": 0.45, "mean_absolute_difference_as_percent_of_the_mean_size": 2.8, "mean_absolute_difference_in_changes_between_members_as_percent_of_their_mean_size": 2.9}}}]}